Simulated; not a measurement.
{"formula": "ZnIn3AsTe4", "space_group": "P1", "property": "surface energy and band edges", "of": {"face": "(0 1 3)", "terminations": ["Te (out of InTe2), with ZnIn2AsTe at 0.14 Å and InTe2 at 2.18 Å beneath it as cut", "Te, with InTe (out of InTe2) at 0.32 Å and Te at 2.17 Å beneath it as cut"]}, "method": {"name": "r²SCAN+rVV10 on a slab", "program": "dft"}, "notes": ["The cut isn't flat, but goes round some atoms.", "The cut breaks 3.7 In–Te (2.82 to 2.84 Å), 1.5 Zn–Te (2.65 to 2.67 Å) and 0.7 In–As (2.62 Å) bonds per nm², for the two new faces together.", "The slab's two sides differ, so its energy and stress are their means, and any pair of numbers is in the order of the terminations.", "The slab is bare and stoichiometric. A learned potential (PET-OMat) chose its cut.", "The values leave out spin–orbit coupling.", "The remaining notes are on the crystal's structure and ground state.", "Without spin–orbit coupling, a narrow gap in r²SCAN+rVV10 of a compound of Sb, Te, Hg or Tl can be too wide as well as too narrow.", "With spin–orbit coupling a gap in r²SCAN+rVV10 is usually too narrow, so it needn't be nearer the real one than the gap without."], "caution": "Some of these results are doubtful; see the notes after them.", "structure": {"cell": {"a": 6.144, "b": 7.514, "c": 7.537, "alpha": 80.52, "beta": 65.92, "gamma": 65.89}, "sites": [["Zn", "1a", 0, 0, 0], ["In", "1a", 0.2187, 0.3897, 0.1859], ["In", "1a", 0.6089, 0.192, 0.6133], ["In", "1a", 0.7928, 0.5871, 0.8097], ["As", "1a", 0.6764, 0.2766, 0.9063], ["Te", "1a", 0.085, 0.062, 0.2972], ["Te", "1a", 0.2682, 0.5254, 0.493], ["Te", "1a", 0.4283, 0.8893, 0.685], ["Te", "1a", 0.8185, 0.7157, 0.127]], "relaxed_in": "r²SCAN+rVV10", "starting_structure": "a guess, made by putting other elements into another crystal's structure, and relaxing or resizing it with learned potentials", "slab": {"atoms": 72, "thickness_A": 17.4, "surface_cell": {"a": 6.14, "b": 21.71, "gamma": 90.0}}}, "values": {"mean_surface_energy_J_per_m2": null, "ionisation_energy_eV": null, "electron_affinity_eV": null}, "ground_state": {"method": "r²SCAN+rVV10", "program": "dft", "energy_above_hull_meV_per_atom": 1, "magnetic_order": "none"}, "notes_on_the_results": {"notes": ["As cut, the slab has an electric field inside, from a polar cut or from charge that passes between its sides, and it wasn't relaxed. Another termination of this face needn't have one. Such a field tilts a slab's levels, and makes its energy depend on its thickness. So its figures are unreliable, and none is given as a value."], "on_the_method": {"known_error": "None applies, since it gives no value."}}, "run_times": {"this_property": ["The learned potential PET-OMat, first guess at the structure, which DFT may not use (9 atoms): 15 s on 4 vCPUs (AMD EPYC).", "The learned potential PET-OMat, screening and relaxations of candidate slabs, 6 runs (at most 128 atoms): from 43 s (1 face) to 4.3 min (18 faces) on 16 vCPUs, summing to 13 min.", "r²SCAN+rVV10 single point, 34 runs: from 17 s (18 atoms, 32 k-points) to 6.3 min (72 atoms, 32 k-points, cell with vacuum) on 16 vCPUs, summing to 55 min.", "r²SCAN+rVV10 single point, 6 runs (9 atoms): from 17 s (42 k-points) to 30 s (72 k-points) on 4 vCPUs (AMD EPYC), summing to 2.1 min.", "r²SCAN+rVV10 relaxation in a fixed cell, 4 runs (3 k-points, cell with vacuum): from 51 s (45 atoms, 6 steps) to 3.5 min (72 atoms, 5 steps) on 16 vCPUs (AMD EPYC), summing to 6.9 min.", "r²SCAN+rVV10 single point with band energies, 3 runs: from 10 s (9 atoms, 80 k-points, bands at 1 k-point) to 4.4 min (72 atoms, 6 k-points, bands at 17 k-points, cell with vacuum) on 16 vCPUs (AMD EPYC), summing to 6.7 min.", "r²SCAN+rVV10 single point with band energies (9 atoms, 36 k-points, bands at 1 k-point): 21 s on 4 vCPUs (AMD EPYC).", "HSE06 single point with band energies (9 atoms, 80 k-points, bands at 3 k-points): 30 s on 32 vCPUs (AMD EPYC).", "HSE06 single point, 2 runs (45 atoms, 2 k-points, cell with vacuum): 92 s to 3.0 min each on 16 vCPUs (AMD EPYC).", "Together these used 23 vCPU-hours.", "These runs were for 11 cuts of its faces together."]}}